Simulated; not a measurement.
{"reaction": "MoO2(acac)2 + cyclo[NHSiH2NHSiH2] → MoO2(cyclo[NSiH2NHSiH2])(acac) + Hacac", "site": "cyclo[NHSiH2NHSiH2] stands for a silazane ring of two Si. The surface is silicon nitride.", "what": "Exchange. It breaks Mo–O and H–N, and makes Mo–N and H–O.", "abbreviations": {"Hacac": "acetylacetone (enol), C5H8O2", "acac": "acetylacetonate, C5H7O2"}, "about": "In area-selective deposition, unwanted growth often starts at a few sites or flaws of the surface that should stay bare. This is one first reaction at such a site, of a precursor, a fragment of one, an inhibitor, a co-reactant or a by-product. The second reactant is a small molecule that stands for one site of a surface, and its other groups only cap the bonds that would go on into the solid. It's free in the gas, so it lacks the solid's stiffness, crowding and neighbouring sites, and a cap that bends round and binds can set a value or a trend. Each molecule is taken as a monomer, though some dimerise, as many of Al's do. The entropies and rates are those of two free molecules, so they don't give a chance of sticking to a surface. The reaction was listed by rule, so the same pair may react faster in another way, and its molecules may never have been made. A complex may be held by a cap, and needn't be the lowest. Formulas show which atoms were joined at the start, and no multiple bonds.", "method": {"program": "PySCF 2.15.1, in Gaussian basis sets with density fitting. Elements beyond Kr have scalar-relativistic core potentials, and lighter ones no relativity.", "search": "The learned potential OrbMol-v2 searched each molecule's shapes, conformers and spins. It sought the path from random guesses with the bonds half made, and by drawing the free molecules together, and followed each saddle down on both sides. Isomers of one complex are taken to interconvert freely.", "structures": "The lowest few forms of each molecule and the lowest path's saddles were relaxed in ωB97X-D3(BJ), in def2-TZVP with def2-SVP on C and H. So were that path's intermediates, and the reactants' complex and the deepest one where the potential binds them by over 34 kJ/mol, in one whole spin. That functional also gave the harmonic vibrations (by finite differences), the dipoles, the Mayer bond orders and the Hirshfeld charges, whose free atoms are spherical, spin-restricted Hartree–Fock ones. A structure that is marked as repeated is ωB97X-V's instead, as are its vibrations.", "energies": "Single points on those structures in def2-TZVPD, with no counterpoise correction. ωB97M-V is the main method, and each molecule has the spin that is lowest in it. Open shells are unrestricted, and so is a singlet saddle, pair's complex or molecule with a partly filled d shell, where ωB97X-D3(BJ) finds that lower. Those states were tested for stability only in that functional, from which the others start. The d⁰ molecules of Cr, Ru and Os were tested too, unless a doubt says otherwise, but are taken as open shells only where all four functionals prefer that by 8 kJ/mol or more, since exact exchange favours it. Other singlet molecules are restricted and untested. r²SCAN has no exact exchange, and usually puts barriers too low. Spin–orbit coupling is left out, but for the levels of free O, OH and halogen atoms, which are from separate first-order PBE0 runs in our DFT code.", "thermal_terms": "Ideal gases at 1 bar, of rigid rotors with unscaled harmonic vibrations, each in one conformer. The entropy of modes under about 100 cm⁻¹ is damped by Grimme's formula. All the methods share these terms.", "rates": "Transition-state theory from the free reactants over each saddle, with Eckart's tunnelling. That is in series with their meeting, as hard spheres 5 Å across, and with the products' parting, by detailed balance with such a meeting (or for a single product, with its falling apart at kT/h). They're forward rates, in the limit of high pressure, with any complex in a steady state. An error of 10 kJ/mol changes one eightfold at 300 °C. The shared entropies' error can be tenfold too, and isn't in the spread."}, "known_errors": ["Against measurements on small molecules, ωB97M-V missed three of our five marks. Its reaction enthalpies are off by 7 kJ/mol on average (8%) in 27 cases with no transition metal, which passed, and by 20 (24%) in 14 with one, which missed. Its 16 rates of abstraction are off threefold on average, which passed. Its 12 other rates are off twentyfold, and their changes between like cases by 106%, which missed. The worst are its only two of transition metals: Ti(NMe2)4 with NH3 is ten million times too slow, for no known reason, and Fe(CO)4 with H2, which changes spin, 20,000 times too fast. Its 20 activation energies are off by 7 kJ/mol (42%), which missed. In that order CCSD(T), which lacks that Ti case, is off by 6%, 16%, elevenfold, eightfold and 21%. Four more cases have no calculated rate. Nearly all the rates are of silanes and germanes, and none is of Mo, W, Ru, Rh or Ir, nor of an exchange between centres, a silylation, an addition to an oxo or a transfer of O.", "In 47 random cases with a rate, most of them small, a separate search from other random starts gave one over ten times higher in 1 (2%), by 300,000 times, and over ten times lower in 2.", "DFT refines only the potential's lowest saddle for a stage, unless that fails. ", "No site's model was checked against a measurement on a surface. So a small difference between two sites may be chance."], "molecules": {"MoO2(acac)2": {"spin": "singlet", "reacting_bonds": ["Mo–O 2.00 Å, order 0.58; summed over that group's 2 donor atoms, 0.95"], "charges_e": ["Mo +0.93"], "dipole_D": 7.13, "symmetry_number": 2}, "cyclo[NHSiH2NHSiH2]": {"spin": "singlet", "reacting_bonds": ["H–N 1.00 Å, order 0.96"], "dipole_D": 0.0, "symmetry_number": 4}, "MoO2(cyclo[NSiH2NHSiH2])(acac)": {"spin": "singlet", "reacting_bonds": ["Mo–N 1.92 Å, order 0.95"], "charges_e": ["Mo +0.95"], "dipole_D": 6.12, "symmetry_number": 1}, "Hacac": {"spin": "singlet", "reacting_bonds": ["H–O 1.01 Å, order 0.86"], "dipole_D": 3.23, "symmetry_number": 1}}, "reaction_enthalpy_at_298_K_kJ_mol": {"ωB97M-V": 39.5, "PW6B95-D3(BJ)": 33.8, "PBE0-D3(BJ)": 25.8, "r²SCAN-D4": 39.7, "range": "13.9 kJ/mol, 40% of their mean size", "signs": "agree"}, "of_which_zero_point_kJ_mol": 1.9, "reaction_entropy_at_298_K_J_mol_K": 25.0, "ωB97M-V_reaction_free_energy_at_1_bar_kJ_mol": {"100 °C": 30.4, "200 °C": 28.4, "300 °C": 26.5, "400 °C": 24.8}, "paths": [{"whole_spin": "singlet", "tries": 176, "path": "The lowest found. A lower one may exist.", "stages": [{"repeated": "So it was repeated in ωB97X-V, which gave any structure and vibrations here. ", "saddle_between": "the reactants' complex and the products' complex, by descents on the potential, whose saddle is like this one", "imaginary_mode_cm-1": "1014i", "enthalpy_over_the_free_reactants_at_298_K_kJ_mol": {"ωB97M-V": 7.0, "PW6B95-D3(BJ)": 11.2, "PBE0-D3(BJ)": -4.0, "r²SCAN-D4": -0.2, "range": "15.2 kJ/mol, of values near zero", "signs": "differ"}, "of_which_zero_point_kJ_mol": -7.8, "entropy_at_298_K_J_mol_K": -185.7, "parting": ["Mo–O 2.21 Å, order 0.41", "H–N 1.33 Å, order 0.34"], "forming": ["Mo–N 2.07 Å, order 0.72", "H–O 1.19 Å, order 0.58"], "charge_on_the_first_reactants_atoms_e": 0.01, "structure_Å": "Mo 0.00 0.00 0.00; C 1.90 5.18 2.11; H 1.22 5.99 1.80; H 2.82 5.29 1.52; H 2.14 5.29 3.18; C 1.26 3.86 1.79; O 0.98 3.71 0.55; C 1.02 2.94 2.82; H 1.40 3.18 3.81; C 0.22 1.78 2.68; C 0.02 0.86 3.86; H -1.06 0.72 4.03; H 0.44 -0.13 3.58; H 0.50 1.22 4.78; O -0.37 1.48 1.60; C -3.31 -1.58 2.34; H -2.68 -1.60 3.25; H -3.31 -2.59 1.92; H -4.34 -1.29 2.61; C -2.69 -0.63 1.35; O -1.49 -0.95 1.01; C -3.39 0.47 0.87; H -4.40 0.64 1.24; C -2.89 1.32 -0.14; C -3.73 2.45 -0.67; H -3.22 3.40 -0.44; H -4.74 2.47 -0.24; H -3.80 2.37 -1.77; O -1.74 1.20 -0.66; O 1.33 -0.54 0.87; O -0.04 -0.97 -1.36; N 1.82 2.47 -2.96; H 2.21 2.75 -3.85; Si 0.19 2.33 -2.38; H -0.65 1.41 -3.19; H -0.53 3.62 -2.18; N 0.86 1.66 -0.87; H 0.83 2.65 0.01; Si 2.49 1.67 -1.58; H 3.46 2.45 -0.77; H 3.06 0.32 -1.83"}], "lowest_complexes_found": [{"what": "the reactants' complex", "enthalpy_over_the_free_reactants_at_298_K_kJ_mol": {"ωB97M-V": -32.4, "PW6B95-D3(BJ)": -35.7, "PBE0-D3(BJ)": -34.9, "r²SCAN-D4": -32.8, "range": "3.3 kJ/mol, 10% of their mean size", "signs": "agree"}, "entropy_at_298_K_J_mol_K": -168.5, "parting": ["Mo–O 2.00 Å, order 0.60; summed over that group's 2 donor atoms, 0.94", "H–N 1.01 Å, order 0.93"], "forming": ["Mo–N 3.92 Å, order 0.00", "H–O 2.76 Å, order 0.00"], "charge_on_the_first_reactants_atoms_e": 0.09}]}], "rates": {"°C": [100, 200, 300, 400], "log10_rate_constant_cm3_per_molecule_and_s": {"ωB97M-V": [-17.2, -16.9, -16.6, -16.4], "PW6B95-D3(BJ)": [-17.8, -17.3, -17.0, -16.8], "PBE0-D3(BJ)": [-15.6, -15.7, -15.6, -15.6], "r²SCAN-D4": [-16.2, -16.1, -16.0, -15.9], "range": [2.2, 1.6, 1.4, 1.2]}, "ωB97M-V_log10_chance_per_collision": [-7.6, -7.3, -7.1, -7.0], "ωB97M-V_limited_at_300_°C_by": "a saddle", "ωB97M-V_tunnelling_factor_at_the_highest_saddle": [1.0, 1.0, 1.0, 1.0]}, "doubts": ["Some of these results are doubtful; see the notes after them."], "notes_on_the_results": {"doubts": ["cyclo[NHSiH2NHSiH2] has an imaginary mode, of 164i cm⁻¹, which is counted as real. A lower structure may lie near."]}, "run_times": ["search over shapes, conformers and spins, with the learned potential OrbMol-v2, 2 runs (26 to 31 atoms): 111 to 189 s each on 16 vCPUs (AMD EPYC).", "ωB97X-D3(BJ) relaxations and vibrations, and single points in four functionals, in PySCF, 2 runs (26 to 31 atoms): 3,436 to 3,719 s each on 32 vCPUs (AMD EPYC, Intel Xeon).", "search over shapes, conformers and spins, with the learned potential OrbMol-v2, 2 runs (10 to 15 atoms): 28 to 67 s each on 4 vCPUs (AMD EPYC).", "ωB97X-D3(BJ) relaxations and vibrations, and single points in four functionals, in PySCF, 2 runs (10 to 15 atoms): 187 to 399 s each on 8 vCPUs (AMD EPYC).", "search for a reaction's path, with the learned potential OrbMol-v2, 2 runs (41 atoms): 3,490 to 3,843 s each on 16 vCPUs (AMD EPYC).", "ωB97X-D3(BJ) saddle search and vibrations, and single points in four functionals, in PySCF (41 atoms): 11,707 s on 32 vCPUs (AMD EPYC).", "ωB97X-V saddle search and vibrations, and single points in four functionals, in PySCF (41 atoms): 23,252 s on 32 vCPUs (AMD EPYC).", "ωB97X-D3(BJ) relaxation of a complex, its vibrations, and single points in four functionals, in PySCF (41 atoms): 17,054 s on 32 vCPUs (Intel Xeon)."]}